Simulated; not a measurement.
{"formula": "Ti5Sn3Se", "space_group": "P6_3/mcm", "property": "orbital make-up of the electronic states", "method": {"name": "r²SCAN, with Löwdin's projections of the states", "program": "our DFT code", "known_error": "In our tests on 61 crystals, our DFT code and VASP agreed within 0.05 eV on a centre and 1 point on a share nine times in ten, but another choice of orbitals often changes a share by 10 to 60% of itself, and typically moves a centre by 0.1 eV, or by 0.3 for an early metal's d and 0.7 for a metal's p."}, "notes": ["Our DFT code projects the states on free atoms' orbitals, made orthogonal by Löwdin's method, and our own script averages over energy, so counts and shares are approximate.", "A shell's centre is the mean energy of the middle 80% of its filled states, over all its element's atoms, and its marks are the means around their 10% and 90% points. Its count includes its share of the bonds, so a formally empty shell has one too.", "Energies are from the Fermi level, and states are counted down to −17 eV. A shell may have gaps between its marks, so its centre is a mean and needn't be a level. Weight in a distant band can pull a mark far out, and the centre too.", "Densities of states are of both spins, and are converged to about 5%, except beside narrow peaks and in dips. Those at the Fermi level are averaged over about 0.1 eV, so beside a steep edge they take in its tail.", "The rest of the states lies in shells that aren't named, such as most elements' outer s, or in no orbital, as between the atoms. Most metals' empty p shells aren't projected on, so their neighbours' counts and shares take in part of that weight.", "These states are calculated without spin–orbit coupling, which would split Se 4p and Sn 5p."], "values": {"filled_shells": {"Ti 3d": {"electrons_per_atom": 3.0, "centre_eV": -1.66, "lower_mark_eV": -5.2, "upper_mark_eV": -0.3}, "Sn 5s": {"electrons_per_atom": 1.4, "centre_eV": -8.06, "lower_mark_eV": -9.6, "upper_mark_eV": -4.8}, "Sn 5p": {"electrons_per_atom": 3.1, "centre_eV": -2.97, "lower_mark_eV": -5.9, "upper_mark_eV": -1.4}, "Se 4p": {"electrons_per_atom": 4.4, "centre_eV": -5.56, "lower_mark_eV": -8.0, "upper_mark_eV": -2.4}}, "states_at_the_fermi_level_per_eV_per_atom": 0.55, "mean_states_per_eV_per_atom_in_ranges_from_the_fermi_level": {"−1.5 to 0 eV": 0.73, "−0.3 to 0 eV": 0.57, "0 to 0.3 eV": 0.63, "0 to 1.5 eV": 1.09}, "shares_at_the_fermi_level_percent": {"Ti 3d": 91, "Sn 5p": 3, "Se 4p": 1, "the rest": 4}, "states_at_the_fermi_level_per_eV_per_atom_of_its_element": {"Ti 3d": 0.91, "Sn 5s": 0.003, "Sn 5p": 0.056, "Se 4p": 0.051}}, "structure": {"cell": {"a": 8.168, "c": 5.727}, "sites": [["Ti", "4d", "1/3", "2/3", 0], ["Ti", "6g", 0.2602, 0, 0.25], ["Sn", "6g", 0.6011, 0, 0.25], ["Se", "2b", 0, 0, 0]], "relaxed_in": "r²SCAN", "starting_structure": "a guess, made by putting other elements into another crystal's structure, and relaxing or resizing it with learned potentials"}, "ground_state": {"method": "r²SCAN", "program": "our DFT code", "energy_above_hull_meV_per_atom": 3, "magnetic_order": "none"}, "notes_on_the_results": {"notes": ["Within 1.5 eV of the Fermi level the density of states, per eV and atom and averaged over about 0.1 eV, is highest (1.70) at +1.05 eV. Within 1.5 eV of the Fermi level it is lowest (0.41) at −1.10 eV."]}, "run_times": {"this_property": ["Our DFT code, r²SCAN single point with density of states (18 atoms, 150 k-points, 1,200-point k-mesh for the density of states): 21 s on 16 vCPUs (AMD EPYC)."]}}